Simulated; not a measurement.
{"capacitor": "A film of monoclinic (P2₁/c) Hf₀.₅Zr₀.₅O₂ (001), 8 cation planes thick, at the polar bulk's lattice, between Pt(110) electrodes", "model": "It's a periodic stack at 0 K, which starts as one domain with abrupt, coherent interfaces, though the search may move their outermost anions. One slab of the electrode joins the film's top to the next image's bottom, which shorts the capacitor. The cell's area is 79.2 Å², each plane has 6 of the film's cations, and the electrodes are strained onto it. The alloy is one ordered arrangement, with the same composition in every layer, so its gap can differ from a random alloy's. Below, the bulk is a crystal that is held at the film's lattice in the plane, and relaxed across it. Unless a change is named, the film starts stoichiometric, with each face ending in half of a plane of O, one for each outermost cation. Its twofold axis lies in the plane, along the polar bulk's long axis, and is listed first. Polarisation is counted from the cubic fluorite's, with every O kept between its two planes of cations.", "method": "Plane-wave PAW DFT in VASP 6.6.1 at 520 eV, with 2 irreducible k-points, Gaussian smearing of 0.15 eV and no spin. For each face the learned potential PET-MAD proposed structures, from a basin-hopping search of the registry and the outermost atoms' places, at one orientation of the electrode. Where it found several low ones, they were ranked by three DFT steps each, in a film of 6 cation planes whose middle was held as in the bulk. The whole stack's atoms and its third cell vector were then relaxed in r²SCAN+rVV10, with PET-MAD proposing the steps. Every other method is a single point on that structure. A barrier is the distance from the Fermi level to the film's band edge, extrapolated to its outermost cations along the straight line of the electrostatic potential at its middle's atoms, whose slope is the field. In a polar (001) fluorite that line is fitted with a tail from each face, which falls to 31% a plane, so its field is the one that the middle would have without the faces' distortions. r²SCAN+rVV10's edges are those of a crystal that repeats the film's middle, on a Γ-centred mesh and without spin–orbit coupling. Each other method's edges are those, moved by its difference from r²SCAN+rVV10 in the bulk. r²SCAN+rVV10, PBEsol, LDA and RPBE, whose gaps are too small, are each self-consistent in the whole stack, as is TASK, whose gap is wider. The values with HSE06's edges keep r²SCAN+rVV10's potential and Fermi level in the stack. The polarisation is the Berry phase of the crystal that repeats the middle, and the displacement field adds the electrons' response to the film's field, by PBEsol's optical permittivity. A layer's offset is null where it lacks a fifth or more of the bulk's anions. A contact is a pair within 1.2 times the sum of its covalent radii, and isn't a bond where anions lie between two metals.", "known_errors": "These ideal interfaces miss our marks against measured ones, which are rough, oxidised and full of defects. Our 52 barriers with HSE06's edges are a mean of 0.6 eV (28%) off, counting three that we couldn't calculate as wholly wrong, and their changes between electrodes 0.47 eV (94%), with 71% of signs right. In GaN the Fermi level always came out too near the valence band, by up to 1.2 eV. In our own tests, HSE06 in the whole stack differed from its edges alone by a mean of 0.15 eV, and by up to 0.7 (25%). An electrode twice as thick moved two stacks' barriers by up to 0.07 eV (3%), and Quantum ESPRESSO matched VASP's PBEsol barriers to a mean of 0.01 eV (under 1%). These energies have no measured values to be checked against. Faces of nearly the same energy can have very different barriers, and the search can miss a lower one. Between HfO₂, Hf₀.₅Zr₀.₅O₂ and ZrO₂ on one electrode, beyond the usual shift between those films, 30% of the barriers differed by over 0.25 eV (14% of their mean), and the worst by 2.5 eV, which can reverse the change on switching. So such a difference may come from the face that was found, and not from the film or electrode.", "numerical_checks": "The relaxation took 4 DFT points, and left a largest force of 0.023 eV/Å. A single point with spin, repeated with a tighter tolerance as it hadn't settled, ended with no moment over 0.05 µB. A finer k-mesh moves PBEsol's barriers by up to 0.002 eV (0.1% of its gap), and the voltage across the film from -0.003 to -0.003 V.", "doubts": ["The electrode is strained by up to 5.7%.", "Some of these results are doubtful; see the notes after them."], "the_film's_bulk": {"lattice": "held at the film's in the plane", "atoms_in_its_cell": 12, "that_cell's_r²SCAN+rVV10_edges_A": [5.245, 5.035, 5.249], "angles_deg": [98.6, 90.1, 90.0], "gaps_eV": {"r²SCAN+rVV10": 4.38, "PBEsol": 3.82, "LDA": 3.76, "RPBE": 3.95, "TASK": 5.17, "HSE06": 5.48}, "the_polar_phase's_r²SCAN+rVV10_polarisation_across_the_film_uC_per_cm2": 54.7, "its_PBEsol_optical_permittivity": 5.22}, "the_electrodes": {"crystal": "fcc Pt", "face": "Pt(110)", "r²SCAN+rVV10_bulk_a_b_c_A": [3.935, 3.935, 3.935], "principal_strains_to_fit_the_film_percent": [-4.0, -5.7], "atomic_planes": 7, "atoms_in_its_first_plane": {"Pt": 8}}, "against_the_polar_film": {"about": "Both capacitors have the same atoms and the polar bulk's lattice in the plane, and each has its own lowest interfaces.", "this_film": "It stays monoclinic.", "the_polar_film": "It stays polar, with 114% of the bulk's polarisation across its middle.", "energy_over_the_polar_capacitor_meV_per_formula_unit": {"r²SCAN+rVV10": -22.0, "PBEsol": -40.0, "LDA": -26.0, "RPBE": -86.0, "the_methods_agree_in_sign": "yes", "PBEsol_on_a_finer_k-mesh": -40.0}, "the_same_for_the_bulk_crystals_in_that_plane_meV_per_formula_unit": {"r²SCAN+rVV10": -34.0, "PBEsol": -49.0, "LDA": -41.0, "RPBE": -74.0}, "what_the_two_interfaces_and_the_field_add_to_that_difference_J_per_m2": {"r²SCAN+rVV10": 0.12, "PBEsol": 0.09, "LDA": 0.14, "RPBE": -0.12}}, "the_film": {"outcome": "It stays monoclinic.", "between_the_outermost_cation_planes_A": 18.22, "barriers_at_the_bottom_and_top_eV": {"HSE06's edges on r²SCAN+rVV10's line-up": {"for_electrons": [2.35, 2.35], "for_holes": [3.1, 3.11]}, "r²SCAN+rVV10": {"for_electrons": [1.96, 1.96], "for_holes": [2.39, 2.39]}, "PBEsol": {"for_electrons": [1.67, 1.66], "for_holes": [2.12, 2.12]}, "LDA": {"for_electrons": [1.62, 1.62], "for_holes": [2.12, 2.12]}, "RPBE": {"for_electrons": [1.76, 1.76], "for_holes": [2.16, 2.17]}, "TASK": {"for_electrons": [2.44, 2.43], "for_holes": [2.7, 2.7]}, "PBEsol_on_a_finer_k-mesh": {"for_electrons": [1.67, 1.67], "for_holes": [2.12, 2.12]}}, "upward_field_in_the_film_MV_per_cm": {"r²SCAN+rVV10": 0.0, "PBEsol": 0.0, "LDA": 0.0, "RPBE": 0.0, "TASK": 0.0}, "r²SCAN+rVV10_in_the_middle": {"upward_polarisation_of_its_structure_at_no_field_uC_per_cm2": 0.0, "upward_displacement_field_uC_per_cm2": 0.0, "strain_across_the_film_percent": 0.3}, "r²SCAN+rVV10_cation_planes_from_the_bottom": {"height_A": [0.0, 2.6, 5.2, 7.81, 10.41, 13.02, 15.62, 18.22], "cations'_offset_above_their_layer's_anions_A": [null, 0.0, 0.0, 0.0, 0.0, 0.0, 0.0, null], "that_offset_in_the_bulk_A": [0.0, 0.0, 0.0, 0.0, 0.0, 0.0, 0.0, 0.0], "states_at_the_Fermi_level_per_eV_and_cation": [0.043, 0.0023, 0.00015, 7.6e-06, 7.6e-06, 0.00015, 0.0023, 0.043], "cations'_mean_Bader_charge_e": [2.54, 2.66, 2.66, 2.66, 2.66, 2.66, 2.66, 2.54]}, "r²SCAN+rVV10_interfaces": {"bottom": {"outermost_cations_to_the_electrode's_first_plane_A": 2.57, "that_plane's_buckling_A": 0.9, "outermost_non-metals'_heights_beyond_those_cations_A": {"O": [0.4, 0.45, 0.72, 1.05, 1.11, 1.19]}, "contacts_from_the_film_to_the_electrode": [{"pair": "O–Pt", "per_nm2": 8.8, "shortest_and_mean_A": [1.99, 2.15]}, {"pair": "Zr–Pt", "per_nm2": 6.3, "shortest_and_mean_A": [2.78, 3.03]}, {"pair": "Hf–Pt", "per_nm2": 12.6, "shortest_and_mean_A": [2.79, 3.21]}], "Bader_charge_of_the_electrode's_nearer_half_e_per_nm2": -0.54, "outermost_non-metals'_mean_Bader_charges_e": {"O": -1.15}, "search": "PET-MAD relaxed 192 structures, and DFT tried 4. In J/m² over the chosen one they had 0.04, 0.04, 0.02, 0.00 in r²SCAN+rVV10, roughly, and -0.03, -0.01, -0.00, 0.00 on PET-MAD."}, "top": {"outermost_cations_to_the_electrode's_first_plane_A": 2.57, "that_plane's_buckling_A": 0.91, "outermost_non-metals'_heights_beyond_those_cations_A": {"O": [0.4, 0.45, 0.72, 1.06, 1.12, 1.19]}, "contacts_from_the_film_to_the_electrode": [{"pair": "O–Pt", "per_nm2": 8.8, "shortest_and_mean_A": [1.99, 2.15]}, {"pair": "Zr–Pt", "per_nm2": 6.3, "shortest_and_mean_A": [2.78, 3.03]}, {"pair": "Hf–Pt", "per_nm2": 12.6, "shortest_and_mean_A": [2.78, 3.21]}], "Bader_charge_of_the_electrode's_nearer_half_e_per_nm2": -0.54, "outermost_non-metals'_mean_Bader_charges_e": {"O": -1.15}, "search": "PET-MAD relaxed 192 structures, and DFT tried 4. In J/m² over the chosen one they had 0.04, 0.04, 0.03, 0.00 in r²SCAN+rVV10, roughly, and -0.03, -0.01, -0.00, 0.00 on PET-MAD."}}, "r²SCAN+rVV10_structure": {"formula": "O96Hf24Zr24Pt56", "cell_A": [[5.245, 0.0, 0.0], [0.005, 15.105, 0.0], [-0.571, -5.4, 32.501]], "only_these_atoms_are_printed": "those from 0.7 Å inside the outermost cations' planes to 3.7 Å outside", "atoms_x_y_z_A": "Pt 2.89 4.90 -3.65; Pt 4.08 10.82 -3.08; Pt 1.47 10.84 -3.00; Pt 1.49 14.59 -2.74; Pt 4.10 14.79 -2.57; Pt 1.55 2.95 -2.43; Pt 4.18 2.64 -2.34; Pt 1.61 6.74 -2.21; Pt 4.24 6.80 -2.18; O 1.54 1.20 -1.19; O 3.91 11.07 -1.11; O 1.32 11.50 -1.05; O 4.10 13.75 -0.72; O 4.50 8.31 -0.45; O 4.35 3.48 -0.40; Hf 0.16 5.17 -0.24; Hf 0.18 0.06 -0.15; Hf 0.14 10.18 -0.07; Zr 2.83 12.32 0.10; Zr 2.72 2.36 0.16; Zr 2.81 7.43 0.20; O 1.67 4.05 0.47; O 1.82 9.10 0.48; O 1.56 13.96 0.54; O 3.58 5.88 17.68; O 3.33 10.74 17.74; O 3.46 0.68 17.76; Zr 2.33 12.41 18.03; Zr 2.42 2.38 18.06; Zr 2.31 7.52 18.13; Hf 5.00 9.66 18.30; Hf 4.96 4.68 18.37; Hf 4.99 14.67 18.46; O 0.79 1.26 18.63; O 0.64 11.53 18.67; O 1.04 6.09 18.95; O 3.81 8.34 19.28; O 1.23 8.77 19.34; O 3.60 3.54 19.41; Pt 0.90 13.04 20.40; Pt 3.53 13.10 20.44; Pt 0.96 2.10 20.56; Pt 3.59 1.79 20.65; Pt 1.03 5.05 20.80; Pt 3.64 5.26 20.97; Pt 3.67 9.00 21.22; Pt 1.05 9.03 21.30; Pt 2.25 14.95 21.88"}}, "notes_on_the_results": {"doubts": ["In this stack, the bottom electrode's plane 1, counted from the film, rearranged, with atoms 0.4 Å (rms) from its crystal's sites.", "In this stack, the top electrode's plane 1, counted from the film, rearranged, with atoms 0.4 Å (rms) from its crystal's sites.", "In the capacitor that it's compared with, the top electrode's plane 1, counted from the film, rearranged, with atoms 0.5 Å (rms) from its crystal's sites."]}, "run_times": ["r²SCAN+rVV10 relaxation of the film's bulk crystal in VASP, 2 runs (12 atoms): 974 to 2,274 s each on 32 vCPUs (AMD EPYC).", "r²SCAN+rVV10, PBEsol, LDA, RPBE, TASK band edges of the film's bulk crystal in VASP, 2 runs (12 atoms): 110 to 133 s each on 32 vCPUs (AMD EPYC).", "HSE06 band edges of the film's bulk crystal in VASP, 2 runs (12 atoms): 2,856 to 3,068 s each on 32 vCPUs (AMD EPYC).", "r²SCAN+rVV10 Berry phases and PBEsol optical permittivity of the film's bulk crystal in VASP (12 atoms): 1,084 s on 32 vCPUs (AMD EPYC).", "r²SCAN+rVV10 relaxation of an electrode's bulk crystal in VASP (4 atoms): 309 s on 16 vCPUs (AMD EPYC).", "search for an interface's structure with the learned potential PET-MAD, 4 runs (128 atoms): 639 to 784 s each on 32 vCPUs (AMD EPYC, Intel Xeon).", "first relaxation of a capacitor with the learned potential PET-MAD, 16 runs (164 to 200 atoms): 19 to 43 s each on 8 vCPUs (AMD EPYC, Intel Xeon).", "r²SCAN+rVV10 relaxation of a capacitor in VASP, with steps from PET-MAD, 17 runs (164 to 200 atoms): 1,578 to 7,235 s each on 32 vCPUs (AMD EPYC, Intel Xeon).", "r²SCAN+rVV10 single point of a capacitor in VASP, with Bader charges by critic2, 2 runs (200 atoms): 1,312 to 2,081 s each on 32 vCPUs (AMD EPYC).", "PBEsol, LDA, RPBE single points of a capacitor in VASP, 2 runs (200 atoms): 2,192 to 2,369 s each on 32 vCPUs (AMD EPYC, Intel Xeon).", "PBEsol single point of a capacitor in VASP, 2 runs (200 atoms): 1,709 to 3,168 s each on 32 vCPUs (AMD EPYC, Intel Xeon).", "r²SCAN+rVV10 single point of a capacitor with spin in VASP, 2 runs (200 atoms): 2,983 to 5,328 s each on 32 vCPUs (AMD EPYC).", "tighter r²SCAN+rVV10 single point of a capacitor with spin in VASP (200 atoms): 5,693 s on 32 vCPUs (Intel Xeon).", "TASK single point of a capacitor in VASP, 2 runs (200 atoms): 1,468 to 1,978 s each on 32 vCPUs (AMD EPYC).", "r²SCAN+rVV10 band edges and Berry phase of a crystal that repeats the film's middle in VASP, 2 runs (12 atoms): 75 to 82 s each on 32 vCPUs (AMD EPYC, Intel Xeon)."]}